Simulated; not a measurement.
{"material": "A monolayer of NbOBr₂, of NbOI₂'s type, with added electrons or holes", "series": ["A monolayer of NbOBr₂, of NbOI₂'s type: the density of added electrons changes"], "method": "Plane-wave PAW DFT in VASP, for free-standing layers, in r²SCAN+rVV10, PBEsol and PBEsol with spin–orbit coupling at 700 eV and 22×14 k-points. Each method's structures were relaxed with no field or carriers, and their atoms are held, so only the electrons respond. Electrons are added, or for a negative density taken away, with Fermi–Dirac fillings at 300 K and a truncated Coulomb interaction. So their field is the same on both sides, as between two distant, equal gates. A point is null where that field would pull the electrons out into the vacuum. Energies are the electrons' free energies. There is no magnetism, and spin–orbit coupling only where it's named, though it can decide which valleys the carriers fill. VASP's BRMIX warning comes at the first mixing, since the runs start from neutral atoms. Each layer's type of structure is assumed, and it may never have been made in that form. The FFT grids are set by hand, so that compared runs share them, and VASP warns wherever one is under its accurate size.", "definitions": "The layer has metal–oxygen chains along x, which halogens bridge along y, in a rectangular cell of 8 atoms. Its polar shift is the metals' along x, from midway between their oxygens. The pairing is the difference between the long and short metal–metal distances along y. The top of the reversal is the highest point of the path by which every cell reverses at once, with the lattice held and with no field or carriers. The opposite polarity is the polar form's mirror image, with the same values. Each list runs over the stated points.", "known_errors": ["The response to carriers wasn't checked against measurements in these layers.", "With the atoms held, the lattice's own response is missing."], "doubts": ["Some of these results are doubtful; see the notes after them."], "added_electrons_1e13_per_cm2": [-10, -3, -1, 0, 1, 3], "polar form": {"Fermi_level_over_the_carriers'_band_edge_meV": {"r²SCAN+rVV10": [-16.0, 25.0, 56.0, null, 22.0, 89.0], "PBEsol": [-2.0, 37.0, 68.0, null, 18.0, 76.0], "PBEsol with spin–orbit coupling": [-3.0, 37.0, 68.0, null, 18.0, 75.0]}}, "energies_meV_per_cell": {"the top of the reversal over the polar form": {"r²SCAN+rVV10": [20.01, 17.48, 16.72, 16.33, 13.56, 8.09], "PBEsol": [13.94, 12.09, 11.51, 11.21, 8.87, 4.19]}}, "r²SCAN+rVV10_structure_of_the_polar_form": {"cell_A": [[3.8692, 0.0, 0.0], [0.0, 6.9988, 0.0], [0.0, 0.0, 19.0]], "fractional_positions": {"Nb": "0.0382 0.7857 0.5000; 0.0382 0.2143 0.5000", "O": "0.5092 0.7791 0.5000; 0.5092 0.2209 0.5000", "Br": "0.0049 0.0000 0.6107; 0.0049 0.0000 0.3893; 0.9986 0.5000 0.5936; 0.9986 0.5000 0.4064"}}, "notes_on_the_results": {"doubts": ["No result for LDA: The layer has no stable polar form with a known path of reversal."]}, "run_times": ["r²SCAN+rVV10 relaxation in VASP, 4 runs (8 atoms): 572 to 1,854 s each on 16 vCPUs (AMD EPYC).", "r²SCAN+rVV10 relaxation in VASP, 4 runs (8 atoms): 665 to 1,897 s each on 32 vCPUs (AMD EPYC, Intel Xeon).", "r²SCAN+rVV10 elastic band in VASP, 4 runs (8 atoms): 1,985 to 4,018 s each on 32 vCPUs (AMD EPYC, Intel Xeon).", "r²SCAN+rVV10 single point with carriers in VASP, 11 runs (8 atoms): 582 to 1,548 s each on 32 vCPUs (AMD EPYC, Intel Xeon).", "single point with carriers in VASP, with no result as it stopped with an error, 2 runs: 44 to 45 s each on 32 vCPUs (AMD EPYC).", "single point with carriers in VASP, with no result as it ran out of memory, 3 runs: 13 to 31 s each on 32 vCPUs (AMD EPYC, Intel Xeon).", "r²SCAN+rVV10 single point with carriers in VASP (8 atoms): 2,504 s on 60 vCPUs (AMD EPYC).", "PBEsol relaxation in VASP, 5 runs (8 atoms): 192 to 1,495 s each on 16 vCPUs (AMD EPYC).", "PBEsol elastic band in VASP, 2 runs (8 atoms): 1,880 to 3,093 s each on 32 vCPUs (AMD EPYC, Intel Xeon).", "PBEsol single point with carriers in VASP, 10 runs (8 atoms): 369 to 1,180 s each on 32 vCPUs (AMD EPYC, Intel Xeon).", "PBEsol single point with carriers in VASP, 2 runs (8 atoms): 1,142 to 1,495 s each on 60 vCPUs (Intel Xeon).", "PBEsol single point with carriers and spin–orbit coupling in VASP, 6 runs (8 atoms): 2,492 to 3,565 s each on 32 vCPUs (AMD EPYC, Intel Xeon).", "LDA relaxation in VASP, 2 runs (8 atoms): 235 to 1,164 s each on 16 vCPUs (AMD EPYC)."]}